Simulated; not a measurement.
{"formula": "SrAlB3O7", "space_group": "Cmme", "property": "phonon spectrum", "method": {"name": "harmonic phonons by finite displacements in r²SCAN", "program": "The DFT code for the forces and phonopy 4.13 for the interpolation, with our own scripts for the force constants and sums", "known_error": "In our tests of r²SCAN on insulators without moments, the highest optical frequency at Γ, without any longitudinal shift, was typically 1.3% from the measured one (91 crystals) and the entropy at 298 K 1.2% (62), with nine in ten within about 6 and 4%, but one soft polar mode was 30% too low."}, "notes": ["The force constants are from frozen waves at 6 distinct wavevectors, on a superlattice that is at least 8 Å across.", "The LO–TO splitting is from Born charges and ε∞ found by perturbation theory with r²SCAN.", "The optical frequencies at Γ are without the shift of the longitudinal modes.", "On a superlattice under 10 Å across the displacements may be off by 5% or more, since it has few of the long waves on which they rest.", "The sums over the modes are given whether or not the crystal survives to each temperature, and leave out anharmonicity and thermal expansion.", "An instability between the calculated wavevectors could be missed, as could a weak one to a uniform strain.", "The Debye temperature is that of a Debye spectrum with the same mean frequency, and can lie far from the usual one, which rests on the sound waves.", "The dispersion's lines are in the reciprocal axes of the conventional cell, and run from Γ up to the wave that doubles the primitive cell. A point with * is interpolated, which is least sure for the lowest branches, and can make a real mode imaginary. At ζ = 0 the longitudinal modes have their shift for that direction. On a superlattice under 10 Å across, a low mode with * can be off by half or more, as one was in our test of HfVGe.", "Wavevectors q are in the reciprocal axes of the conventional cell. After ≡ comes the shortest equivalent one.", "The remaining notes are on the crystal's structure and ground state.", "The gap in r²SCAN is typically 20 to 30% too narrow, by our tests."], "values": {"has_imaginary_modes": false, "highest_frequency_cm-1": 1384, "optical_frequencies_at_gamma_cm-1": [105, 131, 135, 178, 186, 191, 199, 279, 282, 287, 298, 300, 313, 317, 352, 352, 352, 356, 373, 383, 395, 426, 436, 442, 445, 460, 464, 473, 490, 499, 501, 539, 573, 583, 594, 598, 611, 627, 630, 632, 660, 682, 704, 712, 717, 739, 739, 742, 765, 785, 789, 818, 847, 890, 903, 905, 943, 951, 968, 981, 991, 997, 1002, 1115, 1118, 1147, 1182, 1188, 1227], "highest_longitudinal_frequency_at_gamma_cm-1": 1383, "frequencies_at_zone_boundary_cm-1": {"q = (1, 0, 0) ≡ (0, 1, 0)": [98, 110, 138, 138, 143, 157, 178, 188, 226, 233, 275, 280, 283, 294, 302, 304, 312, 316, 321, 364, 365, 388, 398, 415, 416, 431, 456, 460, 469, 472, 475, 492, 500, 500, 529, 554, 556, 569, 601, 620, 628, 633, 634, 656, 693, 706, 711, 714, 716, 729, 741, 768, 787, 800, 821, 861, 935, 942, 942, 947, 972, 977, 986, 987, 1079, 1083, 1088, 1100, 1182, 1183, 1185, 1207], "q = (0, 0, 1/2)": [100, 130, 131, 136, 140, 179, 196, 197, 206, 220, 268, 269, 298, 302, 307, 313, 324, 334, 341, 344, 364, 387, 397, 403, 403, 421, 423, 436, 456, 463, 485, 499, 515, 540, 551, 571, 579, 580, 593, 595, 620, 623, 643, 673, 682, 693, 711, 722, 729, 741, 758, 759, 764, 778, 833, 864, 878, 886, 892, 895, 916, 977, 981, 998, 1002, 1007, 1085, 1128, 1187, 1213, 1242, 1384], "q = (1/2, 1/2, 0)": [102, 102, 117, 117, 158, 158, 180, 180, 221, 221, 232, 232, 283, 283, 326, 326, 338, 338, 357, 357, 371, 371, 409, 409, 427, 427, 430, 430, 461, 461, 484, 484, 498, 498, 563, 563, 581, 581, 592, 592, 639, 639, 647, 647, 707, 707, 716, 716, 730, 730, 778, 778, 808, 808, 831, 831, 905, 905, 942, 942, 981, 981, 987, 987, 1052, 1052, 1112, 1112, 1170, 1170, 1203, 1203], "q = (1, 0, 1/2)": [105, 132, 145, 149, 149, 180, 204, 226, 253, 258, 295, 302, 305, 305, 317, 324, 331, 346, 348, 349, 353, 360, 361, 363, 379, 413, 442, 450, 451, 472, 485, 485, 503, 519, 551, 552, 573, 597, 610, 614, 623, 623, 624, 656, 678, 696, 704, 713, 727, 732, 739, 739, 782, 790, 801, 854, 910, 910, 917, 924, 936, 975, 981, 1005, 1008, 1056, 1067, 1081, 1175, 1274, 1278, 1282], "q = (1/2, 1/2, 1/2)": [118, 118, 143, 143, 162, 162, 220, 220, 250, 250, 285, 285, 290, 290, 304, 304, 324, 324, 349, 349, 367, 367, 403, 403, 404, 404, 422, 422, 465, 465, 484, 484, 507, 507, 558, 558, 570, 570, 608, 608, 635, 635, 652, 652, 702, 702, 706, 706, 735, 735, 750, 750, 783, 783, 831, 831, 884, 884, 905, 905, 951, 951, 995, 995, 1018, 1018, 1096, 1096, 1203, 1203, 1306, 1306]}, "dispersion_cm-1": {"(ζ, 0, 0)": {"ζ = 0": [0, 0, 0, 110, 131, 135, 186, 191, 192, 199, 282, 286, 287, 298, 300, 317, 332, 352, 352, 352, 356, 373, 383, 398, 426, 436, 442, 445, 460, 464, 473, 490, 501, 510, 539, 573, 583, 594, 598, 611, 627, 632, 660, 660, 682, 704, 717, 739, 739, 742, 765, 785, 789, 818, 847, 890, 903, 905, 913, 943, 951, 968, 991, 997, 1002, 1049, 1115, 1118, 1147, 1182, 1188, 1227], "ζ = 1/2*": [92, 100, 109, 131, 147, 156, 171, 190, 204, 232, 233, 240, 292, 299, 320, 321, 335, 336, 352, 352, 372, 376, 400, 409, 412, 427, 445, 452, 459, 461, 467, 476, 494, 511, 540, 569, 569, 594, 598, 621, 634, 648, 648, 654, 658, 708, 713, 721, 741, 752, 777, 778, 799, 801, 836, 839, 911, 917, 935, 938, 960, 971, 989, 993, 1048, 1071, 1103, 1104, 1164, 1183, 1187, 1213], "ζ = 1": [98, 110, 138, 138, 143, 157, 178, 188, 226, 233, 275, 280, 283, 294, 302, 304, 312, 316, 321, 364, 365, 388, 398, 415, 416, 431, 456, 460, 469, 472, 475, 492, 500, 500, 529, 554, 556, 569, 601, 620, 628, 633, 634, 656, 693, 706, 711, 714, 716, 729, 741, 768, 787, 800, 821, 861, 935, 942, 942, 947, 972, 977, 986, 987, 1079, 1083, 1088, 1100, 1182, 1183, 1185, 1207]}, "(0, ζ, 0)": {"ζ = 0": [0, 0, 0, 105, 131, 135, 177, 186, 199, 219, 279, 282, 290, 298, 300, 313, 317, 352, 352, 352, 356, 373, 383, 395, 426, 442, 444, 452, 460, 464, 473, 490, 499, 501, 539, 573, 583, 594, 598, 613, 627, 630, 642, 660, 682, 704, 712, 717, 739, 742, 765, 769, 785, 818, 833, 847, 890, 905, 943, 951, 968, 981, 991, 997, 1002, 1083, 1115, 1120, 1182, 1188, 1191, 1227], "ζ = 1/2*": [77, 79, 108, 138, 139, 142, 166, 186, 235, 238, 252, 258, 280, 283, 298, 312, 318, 342, 345, 362, 376, 378, 389, 396, 417, 432, 438, 449, 470, 486, 488, 490, 492, 529, 541, 541, 560, 582, 593, 605, 625, 626, 631, 686, 696, 703, 714, 715, 732, 737, 755, 758, 772, 809, 834, 847, 915, 926, 947, 948, 972, 984, 990, 990, 1018, 1085, 1111, 1122, 1168, 1183, 1202, 1215], "ζ = 1": [98, 110, 138, 138, 143, 157, 178, 188, 226, 233, 275, 280, 283, 294, 302, 304, 312, 316, 321, 364, 365, 388, 398, 415, 416, 431, 456, 460, 469, 472, 475, 492, 500, 500, 529, 554, 556, 569, 601, 620, 628, 633, 634, 656, 693, 706, 711, 714, 716, 729, 741, 768, 787, 800, 821, 861, 935, 942, 942, 947, 972, 977, 986, 987, 1079, 1083, 1088, 1100, 1182, 1183, 1185, 1207]}, "(0, 0, ζ)": {"ζ = 0": [0, 0, 0, 105, 135, 145, 177, 190, 191, 199, 279, 282, 287, 298, 301, 313, 317, 352, 352, 352, 356, 373, 383, 395, 436, 442, 445, 457, 460, 473, 490, 499, 501, 528, 555, 573, 583, 598, 611, 615, 627, 630, 632, 660, 682, 704, 712, 717, 739, 739, 742, 767, 785, 789, 818, 848, 890, 903, 905, 944, 951, 968, 981, 991, 1002, 1002, 1115, 1118, 1147, 1182, 1188, 1383], "ζ = 1/4*": [82, 103, 118, 127, 135, 167, 174, 195, 211, 223, 231, 276, 280, 300, 305, 306, 332, 336, 337, 363, 370, 383, 385, 392, 402, 432, 441, 455, 462, 488, 492, 495, 502, 514, 561, 575, 581, 594, 595, 609, 611, 631, 637, 665, 682, 703, 711, 711, 739, 740, 748, 764, 773, 785, 827, 855, 887, 889, 896, 924, 928, 979, 986, 990, 997, 1008, 1099, 1137, 1165, 1191, 1217, 1384], "ζ = 1/2": [100, 130, 131, 136, 140, 179, 196, 197, 206, 220, 268, 269, 298, 302, 307, 313, 324, 334, 341, 344, 364, 387, 397, 403, 403, 421, 423, 436, 456, 463, 485, 499, 515, 540, 551, 571, 579, 580, 593, 595, 620, 623, 643, 673, 682, 693, 711, 722, 729, 741, 758, 759, 764, 778, 833, 864, 878, 886, 892, 895, 916, 977, 981, 998, 1002, 1007, 1085, 1128, 1187, 1213, 1242, 1384]}}, "density_of_states": {"bin_width_cm-1": 100, "percent_of_modes": [1, 9, 9, 14, 12, 9, 9, 12, 5, 9, 4, 4, 3, 1]}, "mean_frequency_cm-1": 593, "mean_frequency_by_element_cm-1": {"Sr": 149, "Al": 420, "B": 833, "O": 578}, "debye_temperature_of_the_mean_frequency_K": 1138, "widest_gap_cm-1": 10, "branch_groups": [{"branches": 68, "range_cm-1": [0, 1137], "kinetic_energy_percent": {"O": 60, "B": 22}}, {"branches": 4, "range_cm-1": [1147, 1384], "kinetic_energy_percent": {"B": 68, "O": 32}}], "zero_point_energy_meV_per_atom": 110.3, "vibrational_free_energy_meV_per_atom": {"50 K": 110, "100 K": 110, "200 K": 106, "298 K": 98, "600 K": 44, "1000 K": -75}, "vibrational_entropy_J_per_K_mol_atoms": {"50 K": 0.3, "100 K": 1.7, "200 K": 5.9, "298 K": 10.5, "600 K": 22.8, "1000 K": 34.0}, "isochoric_heat_capacity_J_per_K_mol_atoms": {"50 K": 0.9, "100 K": 3.5, "200 K": 9.3, "298 K": 13.8, "600 K": 20.6, "1000 K": 23.2}, "isochoric_specific_heat_at_298_K_J_per_g_K": 0.64, "mean_on_site_force_constant_N_per_m": {"Sr": 136, "Al": 338, "B": 496, "O": 376}, "rms_displacement_along_one_axis_at_298_K_Å": {"Sr": 0.07, "Al": 0.057, "B": 0.058, "O": 0.06}, "rms_displacement_along_one_axis_at_0_K_Å": {"Sr": 0.038, "Al": 0.043, "B": 0.048, "O": 0.048}, "rms_displacement_by_axis_at_298_K_Å": {"Sr": {"a": 0.068, "b": 0.066, "c": 0.075}, "Al": {"a": 0.066, "b": 0.052, "c": 0.053}, "B": {"a": 0.061, "b": 0.056, "c": 0.056}, "O": {"a": 0.066, "b": 0.058, "c": 0.057}}}, "structure": {"cell": {"a": 8.089, "b": 11.849, "c": 4.41}, "sites": [["Sr", "4e", 0.25, 0.25, 0], ["Al", "4c", 0, 0, 0], ["B", "4b", 0.25, 0, 0.5], ["B", "8m", 0, 0.1353, 0.4629], ["O", "4g", 0, 0.25, 0.3462], ["O", "8m", 0, 0.1282, 0.7779], ["O", "16o", 0.145, 0.072, 0.304]], "relaxed_in": "r²SCAN", "starting_structure": "a guess, made by putting other elements into another crystal's structure, and relaxing or resizing it with learned potentials"}, "ground_state": {"method": "r²SCAN", "program": "dft", "energy_above_hull_meV_per_atom": 0, "magnetic_order": "none"}, "notes_on_the_results": {"notes": ["The zone's boundary is listed only where a wave doubles the cell. The softest mode there has 99% of its kinetic energy on Sr. Sr moves furthest."]}, "run_times": {"this_property": ["r²SCAN single point (24 atoms, 64 k-points): 16 s on 4 vCPUs (AMD EPYC).", "r²SCAN single point, 98 runs: from 7 s (24 atoms, 64 k-points) to 28 s (48 atoms, 32 k-points) on 16 vCPUs (AMD EPYC), summing to 30 min.", "r²SCAN DFPT permittivity and Born charges with their ground state (24 atoms, 54 k-points, further k-points of its own for the field's response): 12 s on 16 vCPUs (AMD EPYC).", "phonopy, phonon spectrum and thermal properties from given force constants (24 atoms): 4 s on 4 vCPUs (AMD EPYC).", "phonopy, phonon density of states from given force constants (24 atoms): 2 s on 4 vCPUs (AMD EPYC).", "phonopy, phonon dispersion from given force constants (24 atoms): 1 s on 4 vCPUs (AMD EPYC).", "Together these used 8.1 vCPU-hours."]}}